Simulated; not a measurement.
{"formula": "Tl9ThTe6", "space_group": "I4/m", "property": "Bader charges", "method": {"name": "r²SCAN+rVV10, with Bader's analysis of the density", "program": "our DFT code", "known_error": "In our tests on over 100 crystals, our DFT code's and VASP's mean charges of an element differed by 0.01 e in the median, and by about 0.3 e at most, in perchlorates, where our DFT code's match a calculation with all the electrons."}, "notes": ["Sites are numbered by element in the order of the structure's list, and are given only where an element's atoms differ by 0.05 e or more.", "A Bader charge is not an oxidation state: in a salt it's usually smaller, and in an alloy it also counts how the atoms share the space.", "Our own script averages the atoms' charges, and gives any maximum of the density on a bond between two like atoms of a non-metal or metalloid to those atoms.", "Electrons between the atoms, as in an electride, count as an atom's unless the density has a maximum there.", "The values leave out spin–orbit coupling."], "values": {"mean_charges_e": {"Tl": 0.36, "Th": 1.96, "Te": -0.86}, "charges_of_unlike_sites_e": {"Tl1": 0.44, "Tl2": 0.35, "Te1": -0.91, "Te2": -0.84}, "mean_basin_volumes_Å3": {"Tl": 29.6, "Th": 24.1, "Te": 39.2}}, "structure": {"cell": {"a": 8.885, "c": 13.319}, "sites": [["Tl", "2a", 0, 0, 0], ["Tl", "16i", 0.152, 0.3593, 0.3367], ["Th", "2b", 0, 0, 0.5], ["Te", "4e", 0, 0, 0.2647], ["Te", "8h", 0.1756, 0.3492, 0]], "relaxed_in": "r²SCAN+rVV10", "starting_structure": "a guess, made by putting other elements into another crystal's structure, and relaxing or resizing it with learned potentials"}, "ground_state": {"method": "r²SCAN+rVV10", "program": "our DFT code", "energy_above_hull_meV_per_atom": 20, "magnetic_order": "none"}, "notes_on_the_results": {"notes": ["The remaining notes are on the crystal's structure and ground state.", "The ground state's Fermi level lies about 0.4 eV above a gap of about 0.6 eV, with 1 electron between them for every 16 atoms."]}, "run_times": {"this_property": ["Our DFT code, r²SCAN+rVV10 single point with Bader charges (16 atoms, 200 k-points): 23 s on 16 vCPUs (Intel Xeon)."]}}